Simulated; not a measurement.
{"property": "nucleation of a metal on a surface: a small cluster, flat against heaped", "metal": "Au", "atoms": 6, "substrate": "TiN(111), with a full layer of F in the places of the next N", "series": ["Au clusters on TiN(111), with a full layer of F in the places of the next N, by the number of atoms", "Clusters of 6 atoms on TiN(111), with a full layer of F in the places of the next N, by the metal", "Clusters of 6 Au atoms, by the substrate"], "slab": "The slab was cut from the bulk crystal, with 7 atomic layers, of which 4 are Ti. The lowest 3 are held at the bulk's places. A held layer of O covers its back. Its cell has 108 atoms. The full, ordered layer is an idealised ending.", "method": "Plane-wave PAW DFT, with a dipole correction, a 3×3 k-mesh and 0.15 eV of Gaussian smearing, from which the energies are extrapolated to none. r²SCAN+rVV10 (cutoff 570 eV) chose the structures. RPBE (510 eV) and PBEsol (510 eV) relaxed those again wherever they give a value, with no wider search. All are on r²SCAN+rVV10's lattice. In the DFT code each final energy had a search for lower electronic states with collinear spins, which doesn't try every magnetic order. There is no spin–orbit, zero-point or thermal term, and no vibrations were calculated. The free atom is in each method's lowest state, which needn't be the real atom's.", "search": "The learned potentials PET-MAD-S v1.6.0 and PET-OMat-S v1.0.0 (with D3) and a third one relaxed 490 random, grown and altered starts, and any that split or came within 4.3 Å of its periodic image was dropped. r²SCAN+rVV10 at 450 eV on a 2×2 k-mesh shifted off Γ began to relax 15 of their low structures, and went on with 6, of which 3 had the full settings. A potential also chose some of the relaxations' steps, but every structure here ends on DFT's own forces (at most 0.06 eV/Å, or 0.08 in the other relaxed methods).", "definitions": "A cluster is heaped if an atom sits on top of others, or stands over 1.2 Å above one and clearly further from the slab, so an upright one counts. Any other is called flat, and can be tilted, puckered or even three-dimensional. Either may be a saddle. One under which a bond of the slab has parted counts apart, as reacted. Reactions, alloying and defects weren't searched for. But for their difference, the energies are of the lower of flat and heaped, and a positive binding is a gain.", "known_errors": "This method missed our own marks against measurements. In r²SCAN+rVV10, dimers' binding on metals had a median error of 47% (0.09 eV; always guessing the measured median gives 34%), too strong in 6 of 14, with the right sign in 10 of 11 changes over 0.1 eV. Lone atoms' binding, nearly all on metals, had a median error of 26% (0.53 eV; always guessing the measured median gives 15%), too strong in 21 of 26, with the right sign in 48 of 62 changes over 0.1 eV. Whether the flat cluster of six is the lower gave the observed wetting in 50 of 59 pairs, and wrongly said 'wets' in 9 and 'does not wet' in 0, while guessing that metals alone are wetted gets 50. No nitride, silica or passivated face was among these. A search of twice the effort from another seed, on 25 random pairs of this sort, ended over 0.1 eV lower for 8 of 129 structures and as much higher for 1 (by at most 1.2 eV, or 11% of that one's binding against free atoms). It found 6 forms that the first hadn't, and missed 3. With a denser mesh (and a metal one layer thicker) or a wider sheet, the binding per atom of 12 clusters of four against free atoms moved by at most 0.09 eV (2%). Heaped less flat moved by at most 0.11 eV (10% of its mean size), but for one case whose new search missed the lowest heap, by 2.0 eV.", "doubts": ["Some of these results are doubtful; see the notes after them."], "energies_eV": {"heaped less flat, for the whole cluster (positive if flat is lower)": {"r²SCAN+rVV10": 0.3, "RPBE": 0.04, "PBEsol": 0.0}, "binding per atom, against lone adatoms": {"r²SCAN+rVV10": 1.8, "RPBE": 1.61, "PBEsol": 1.91}, "binding of the last atom, against a lone adatom": {"r²SCAN+rVV10": 3.0, "RPBE": 2.69, "PBEsol": 3.09}, "energy per atom over the bulk metal": {"r²SCAN+rVV10": 1.5, "RPBE": 0.78, "PBEsol": 1.5}, "binding per atom, against free atoms": {"r²SCAN+rVV10": 2.32, "RPBE": 1.68, "PBEsol": 2.24}, "binding against two clusters, of 4 and 2 atoms": {"r²SCAN+rVV10": 3.36, "RPBE": 2.52, "PBEsol": 3.23}, "binding against two clusters, of 3 and 3 atoms": {"r²SCAN+rVV10": 4.11, "RPBE": 3.33, "PBEsol": 4.18}}, "agreement_on_the_sign": {"heaped less flat, for the whole cluster (positive if flat is lower)": "too close to tell, as a value is within 0.05 eV of zero", "binding per atom, against lone adatoms": "all 3 methods agree"}, "structures_in_r²SCAN+rVV10": {"surface_cell_ang": [[10.35, 0.0], [-5.17, 8.96]], "flat": {"shape": "planar", "raised_atoms": 0, "distances_between_neighbours_ang": [2.6, 2.6, 2.6, 2.6, 2.6, 2.6, 2.76, 2.76, 2.76], "each_atom's_nearest_in_the_slab_ang": ["F 3.33", "F 3.16, F 3.32, F 3.38", "F 3.28", "F 3.15, F 3.40, F 3.62", "F 3.13, F 3.53, F 3.56", "F 3.32"], "heights_over_the_clean_slab's_highest_atom_but_H_ang": [2.84, 2.76, 2.9, 2.86, 2.88, 2.84], "largest_move_of_a_slab_atom_but_H_ang": 0.08, "bader_charge_e": 0.1, "atoms'_Hirshfeld_moments_muB": [0.0, 0.0, 0.0, 0.0, 0.0, 0.0], "moment_of_the_cell_muB": 0.0, "work_function_eV": 4.5, "binding_within_the_cluster_lifted_off_and_frozen_eV": 12.89, "binding_of_that_frozen_cluster_to_the_slab_eV": 1.04, "distance_to_its_periodic_image_ang": 5.8, "atoms_from_its_middle_ang": ["Au 1.59 0.05 0.00", "Au 1.58 -2.54 -0.09", "Au -0.84 1.35 0.05", "Au -2.99 -0.10 0.02", "Au 1.41 2.64 0.03", "Au -0.75 -1.40 -0.01"], "nearest_slab_atoms_ang": ["F 0.83 1.60 -2.86", "F -1.73 0.13 -2.86", "F 0.84 -1.38 -2.92", "F 3.45 -2.87 -2.82", "F -1.74 -2.89 -2.83", "F 0.83 -4.38 -2.82", "F 3.45 0.10 -2.83", "F -4.35 -1.38 -2.82", "F -1.74 3.09 -2.82", "F 3.44 3.11 -2.81", "F 0.85 4.59 -2.89", "F -4.33 1.60 -2.89"]}, "heaped": {"shape": "planar", "raised_atoms": 3, "distances_between_neighbours_ang": [2.59, 2.59, 2.59, 2.59, 2.6, 2.61, 2.73, 2.73, 2.77], "each_atom's_nearest_in_the_slab_ang": ["F 4.93", "F 5.01", "F 3.04, F 3.19, F 3.31", "F 7.13", "F 2.85", "F 2.96, F 3.10"], "heights_over_the_clean_slab's_highest_atom_but_H_ang": [4.87, 4.85, 2.66, 6.97, 2.62, 2.59], "largest_move_of_a_slab_atom_but_H_ang": 0.04, "bader_charge_e": 0.06, "atoms'_Hirshfeld_moments_muB": [0.0, 0.0, 0.0, 0.0, 0.0, 0.0], "moment_of_the_cell_muB": 0.0, "work_function_eV": 4.55, "binding_within_the_cluster_lifted_off_and_frozen_eV": 12.89, "binding_of_that_frozen_cluster_to_the_slab_eV": 0.74, "distance_to_its_periodic_image_ang": 5.5, "atoms_from_its_middle_ang": ["Au 0.55 1.28 0.78", "Au -0.18 -1.40 0.75", "Au 0.34 2.62 -1.43", "Au 0.71 -0.22 2.88", "Au -1.03 -2.41 -1.48", "Au -0.40 0.12 -1.50"], "nearest_slab_atoms_ang": ["F -1.64 -3.44 -4.06", "F -1.65 -0.46 -4.12", "F 0.94 4.02 -4.06", "F 0.97 1.03 -4.13", "F -1.64 2.54 -4.08", "F 0.96 -1.95 -4.09"]}}, "lone_adatom": {"binding_against_the_free_atom_eV": {"r²SCAN+rVV10": 0.52, "RPBE": 0.06, "PBEsol": 0.33}, "in_r²SCAN+rVV10": {"each_atom's_nearest_in_the_slab_ang": ["Ti 2.65, F 2.74, F 2.74, F 2.74"], "heights_over_the_clean_slab's_highest_atom_but_H_ang": [1.76], "largest_move_of_a_slab_atom_but_H_ang": 0.36, "bader_charge_e": -0.42, "atoms'_Hirshfeld_moments_muB": [0.0], "moment_of_the_cell_muB": 0.5, "work_function_eV": 5.12}}, "free_atom's_unpaired_electrons": {"r²SCAN+rVV10": 1.0, "RPBE": 1.0, "PBEsol": 1.0}, "bulk_metal_cohesive_energy_eV": {"r²SCAN+rVV10": 3.82, "RPBE": 2.46, "PBEsol": 3.73}, "clean_slab_in_r²SCAN+rVV10": {"work_function_eV": 4.28}, "other_runs": "Those of the lone adatom, the clean slab and the other references are in this pair's record of two atoms, and each smaller cluster's in its own.", "notes_on_the_results": {"doubts": ["The lone adatom is only metastable. A separate search found one that stretches or opens a bond of the surface, and is more strongly bound by 0.71 eV in r²SCAN+rVV10 (58% of its binding).", "With 4, 5 and 6 Au a learned potential gave a lower structure that came too near its periodic image, such as an endless chain, so a larger cell may hold a lower and longer shape.", "With 3 and 4 Au a reacted structure lies lower in r²SCAN+rVV10, so the intact ones that the energies use are only metastable.", "The program questioned the state or energy of the flat cluster of 5 in RPBE (unconfirmed_state)."]}, "run_times": ["relaxations with a learned potential, and not DFT, 5 runs (114 atoms): 1 to 31 s each on one shared H100.", "search for a cluster's structures on the learned potential PET-MAD-S v1.6.0 (114 atoms): 531 s on 8 vCPUs (Intel Xeon).", "search for a cluster's structures on the learned potential PET-OMat-S v1.0.0 (114 atoms): 526 s on 8 vCPUs (AMD EPYC).", "r²SCAN+rVV10 points of a first look at a cluster, in the DFT code, 6 runs (114 atoms): 119 to 296 s each on 8 vCPUs (AMD EPYC 9755, Intel Xeon).", "r²SCAN+rVV10 points of a first look at a cluster (first steps chosen on PET-MAD-S v1.6.0, corrected to them), in the DFT code, 5 runs (114 atoms): 128 to 221 s each on 8 vCPUs (AMD EPYC, AMD EPYC 9755, Intel Xeon).", "r²SCAN+rVV10 points of a first look at a cluster (first steps chosen on PET-OMat-S v1.0.0, corrected to them), in the DFT code, 4 runs (114 atoms): 117 to 284 s each on 8 vCPUs (AMD EPYC, AMD EPYC 9755, Intel Xeon).", "r²SCAN+rVV10 points that relax a cluster (first steps chosen on PET-OMat-S v1.0.0, corrected to them), in the DFT code (114 atoms): 394 s on 8 vCPUs (Intel Xeon).", "r²SCAN+rVV10 points that relax a cluster (first steps chosen on PET-MAD-S v1.6.0, corrected to them), in the DFT code (114 atoms): 832 s on 8 vCPUs (Intel Xeon).", "r²SCAN+rVV10 points that relax a cluster, with the search for lower states (first steps chosen on PET-MAD-S v1.6.0, corrected to them), in the DFT code (114 atoms): 747 s on 32 vCPUs (Intel Xeon).", "r²SCAN+rVV10 points that relax a cluster, with the search for lower states, in the DFT code, 2 runs (114 atoms): 761 to 1,680 s each on 32 vCPUs (Intel Xeon).", "RPBE points that relax a cluster, with the search for lower states (first steps chosen on PET-MAD-S v1.6.0, corrected to them), in the DFT code (114 atoms): 551 s on 32 vCPUs (Intel Xeon).", "PBEsol points that relax a cluster, with the search for lower states (first steps chosen on PET-MAD-S v1.6.0, corrected to them), in the DFT code (114 atoms): 686 s on 32 vCPUs (AMD EPYC).", "r²SCAN+rVV10 single points of a cluster lifted off its slab, with the search for lower states, in the DFT code, 2 runs (6 atoms): 42 to 120 s each on 8 vCPUs (AMD EPYC, Intel Xeon).", "RPBE points that relax a cluster, with the search for lower states, in the DFT code (114 atoms): 668 s on 32 vCPUs (Intel Xeon).", "PBEsol points that relax a cluster, with the search for lower states, in the DFT code (114 atoms): 272 s on 32 vCPUs (AMD EPYC)."]}